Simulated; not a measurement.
{"title": "Diffusion of Ir through Nb₂N, as an interstitial", "series": ["Guests in Nb₂N, between the sites", "Ir in conducting nitrides, between the sites"], "method": "Plane-wave PAW DFT in our DFT code, in a neutral periodic cell of the ideal crystal, of fixed size, at 0 K, with no zero-point energy or spin–orbit coupling. The learned potential PET-OMat-S 1.0 proposed starting structures, and gives none of the values. r²SCAN relaxed them with quicker settings: a 2×2×2 k-mesh, a smearing of 0.2 eV, coarser grids, larger cores for a host's late metals, and plane waves that fade out around 390 eV. r²SCAN's energies are single points at those structures, on a 6×6×6 mesh (interpolated from a coarser one) with that cutoff at 570 eV and a search for lower electronic and magnetic states, and are extrapolated from a smearing of 0.1 eV to none. PBEsol, RPBE and optB86b-vdW gave single points on the coarse mesh, with spin only where r²SCAN has moments and with those structures stretched to each one's own lattice, and take r²SCAN's correction for the mesh.", "search": "The potential found 22 forms and tried 97 paths between them. r²SCAN then made 26 relaxations, screened the saddles that could matter by single points, and made 12 climbing-image elastic bands, from bent starts. No saddle's vibrations were calculated. The search lets the guest push out a host atom that stays near, but adds no other defect to the ideal crystal. This is diffusion through the perfect lattice, while in a real film grain boundaries are often much faster.", "definitions": "The migration barrier is the highest saddle of the lowest path found on which the guest can travel without end, over the defect's lowest form. The highest saddle over the guest's own element is the solution energy plus the barrier. The guest comes from face-centred cubic Ir. A relaxation volume is by how much the defect would swell the crystal at a fixed shape (which the bulk modulus also assumes), and directions are on the conventional cell's three axes.", "known_errors": "Interstitials' barriers in compounds haven't been checked against measurements. In tests, a final mesh 1.6 times as dense moved 9 barriers by 0.01 eV on average (0.4% of their size, and 0.03 eV at most), and 21 vacancies' formation energies by 0.03 eV on average (1.4% of their size, and 0.13 eV at most). Cells of twice the size moved 14 barriers by 0.09 eV on average (3.0% of their size, and 0.39 eV at most), and 12 vacancies' formation energies by 0.07 eV on average (2.3% of their size, and 0.29 eV at most). VASP in our DFT code's place moved 7 barriers by 0.01 eV on average (0.3% of their size, and 0.02 eV at most), and 4 vacancies' formation energies by 0.01 eV on average (0.3% of their size, and 0.02 eV at most). The search can miss a lower path or form. Of 53 routes that a test searched again, twice as hard and with other potentials, 4 ended with a saddle or a resting form over 0.1 eV lower, and 2 with one that much higher, by up to 23% of the barrier. ", "doubts": ["Some of these results are doubtful; see the notes after them."], "host": {"name": "Nb₂N", "structure": "ε-Fe₂N type, a hexagonal metal with half its octahedral holes filled", "space_group": "P-31m (162)", "r²SCAN lattice constants, Å": [5.304, 5.304, 4.977], "r²SCAN bulk modulus, GPa": 270, "supercell": "108 sites, at least 11.72 Å from their images", "formation energy, eV per atom": {"r²SCAN": -1.05, "PBEsol": -1.07, "RPBE": -0.81, "optB86b-vdW": -1.05}, "r²SCAN mean Bader charges, e": {"Nb": 0.89, "N": -1.78}, "r²SCAN chemical potentials, in eV from the pure elements'": {"Nb-rich": {"Nb": 0.0, "N": -3.15}, "N-rich": {"Nb": -1.58, "N": 0.0}}}, "values": {"migration barrier, eV": {"r²SCAN": 0.7, "PBEsol": 0.65, "RPBE": 0.7, "optB86b-vdW": 0.62}, "solution energy, eV": {"r²SCAN": 5.86, "PBEsol": 6.08, "RPBE": 5.74, "optB86b-vdW": 5.81}, "highest saddle over the guest's own element, eV": {"r²SCAN": 6.57, "PBEsol": 6.73, "RPBE": 6.44, "optB86b-vdW": 6.44}, "directions": "That barrier is for travel within the (0 0 1) plane or any equivalent.", "migration barrier in all three dimensions, eV": {"r²SCAN": 1.72, "PBEsol": 1.96, "RPBE": 1.66, "optB86b-vdW": 1.89}, "agreement": "r²SCAN, PBEsol, RPBE and optB86b-vdW put the migration barrier from 0.62 to 0.70 eV, a spread of 11% of r²SCAN's value."}, "rates": {"about": "Each is log₁₀ of a rate in s⁻¹, as ν exp(−E/kT) with that functional's energy. ν is 2.3 THz, the frequency in a sine-shaped well of the limiting hop's r²SCAN height, length and mass. That leaves out the entropy and the number of equivalent hops, which can add two or more decades, and an error of 0.1 eV is 0.75 decades at 400 °C.", "one interstitial's passages over the highest saddle": {"100 °C": {"r²SCAN": 2.9, "PBEsol": 3.6, "RPBE": 2.9, "optB86b-vdW": 4.0}, "400 °C": {"r²SCAN": 7.1, "PBEsol": 7.5, "RPBE": 7.1, "optB86b-vdW": 7.7}, "800 °C": {"r²SCAN": 9.1, "PBEsol": 9.3, "RPBE": 9.1, "optB86b-vdW": 9.4}}}, "the lowest form, in r²SCAN": {"form": "The guest lies off the sites, 1.53 Å from the nearest. Empty or shared site: Nb (1.5 Å from the guest). An atom of Nb (2.3 Å from the guest) lies off the sites, 2.11 Å from an atom of N.", "guest's nearest atoms' distances, Å": {"Nb": [2.3, 2.4, 2.43, 2.5, 2.61, 2.84], "N": [2.38, 2.85, 2.96]}, "guest's Bader charge, e": -1.44, "guest's Bader volume, Å³": 19.0, "guest's moment, μB": 0.0, "relaxation volume, Å³": 19.4, "atoms around the guest (x y z from it, Å)": "Nb 0.31 1.76 -1.44; N -0.54 -0.39 -2.28; Nb 1.44 -0.65 1.81; Nb 0.45 -2.16 -1.02; Nb -1.43 1.21 1.65; Nb -2.34 -0.45 -1.07; Nb -1.41 -1.90 1.56; N -0.58 2.78 0.28; N -0.53 -0.41 2.88; N 2.19 -2.02 0.29; Nb 2.93 -0.35 -0.93; Nb 1.24 2.61 1.46; N 2.15 1.18 -2.29"}, "the highest saddle, in r²SCAN": {"on a hop in which": "the guest moves 1.75 Å", "guest's nearest atoms' distances, Å": {"Nb": [2.25, 2.25, 2.67, 2.67, 2.67, 2.67], "N": [2.79, 2.79]}, "guest's Bader charge, e": -1.38, "guest's Bader volume, Å³": 19.1, "guest's moment, μB": 0.0, "relaxation volume, Å³": 17.7, "atoms around the guest (x y z from it, Å)": "Nb 0.70 -1.22 1.76; Nb -0.70 1.22 -1.76; Nb 2.19 -0.83 -1.28; Nb -0.38 -2.31 -1.28; Nb 0.38 2.31 1.28; Nb -2.19 0.83 1.28; N 1.39 -2.41 0.01; N -1.40 2.42 -0.01; N 1.34 0.75 2.60; N -1.32 -0.79 2.60; N 1.32 0.79 -2.60; N -1.35 -0.74 -2.60; Nb 3.01 0.72 1.26; Nb -2.13 -2.25 1.26; Nb 2.13 2.25 -1.26; Nb -3.02 -0.72 -1.26"}, "path": {"about": "Energies here are r²SCAN's with the quicker settings, over form A, which is the lowest with the final ones. These hops can be repeated without end, and each round advances the guest by 2.65 Å along [1 0 0] on average.", "forms": {"A": {"energy, eV": 0.0, "form": "The guest lies off the sites, 1.53 Å from the nearest. Empty or shared site: Nb (1.5 Å from the guest). An atom of Nb (2.3 Å from the guest) lies off the sites, 2.11 Å from an atom of N."}}, "hops": [{"from": "A", "to": "A", "in which": "the guest moves 1.75 Å", "top, eV": 0.67}, {"from": "A", "to": "A", "in which": "the guest moves 1.14 Å", "top, eV": 0.25}]}, "notes_on_the_results": {"doubts": ["With the quicker settings r²SCAN also found a structure 1.54 eV under the lowest interstitial, in which the defect has come apart or disordered the host. It isn't counted."]}, "run_times": ["r²SCAN relaxation of the perfect supercell, in our DFT code (108 atoms): 61 s on 16 vCPUs (AMD EPYC).", "r²SCAN single points at the full cutoff, on the fine mesh with a search for lower electronic states, and on the coarse mesh, in our DFT code, 5 runs (108 to 109 atoms): 33 to 38 s each on one H100.", "single points in PBEsol, RPBE, optB86b-vdW, in our DFT code, 2 runs (108 to 109 atoms): 14 to 26 s each on one H100.", "relaxations of a reference crystal or molecule in each functional, in our DFT code, 8 runs (1 to 9 atoms): 7 to 118 s each on 8 vCPUs (AMD EPYC).", "a search for forms and paths with the learned potential PET-OMat-S 1.0, which only proposes structures (109 atoms): 2,017 s on 8 vCPUs (AMD EPYC).", "a stretch of the search for the lowest path, which is many r²SCAN relaxations and elastic bands, in our DFT code (109 atoms): 355 s on one H100."]}